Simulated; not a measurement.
{"property": "nucleation of a metal on a surface: a small cluster, flat against heaped", "metal": "Rh", "atoms": 2, "substrate": "bare θ-TaN(0001), ending in Ta", "series": ["Rh clusters on bare θ-TaN(0001), ending in Ta, by the number of atoms", "Clusters of 2 atoms on bare θ-TaN(0001), ending in Ta, by the metal", "Clusters of 2 Rh atoms, by the substrate"], "slab": "The slab was cut from the bulk crystal, with 7 atomic layers, and Ta outermost on both sides. The lowest 3 are held at the bulk's places. Its cell has 84 atoms. θ-TaN has the structure of WC, and isn't the usual hexagonal phase, ε. Barrier films are mostly cubic or amorphous.", "method": "Plane-wave PAW DFT, with a dipole correction, a 3×3 k-mesh and 0.15 eV of Gaussian smearing, from which the energies are extrapolated to none. PBEsol (cutoff 510 eV) chose the structures. r²SCAN+rVV10 (510 eV) and RPBE (510 eV) relaxed those again wherever they give a value, with no wider search. All are on r²SCAN+rVV10's lattice. In the DFT code each final energy had a search for lower electronic states with collinear spins, which doesn't try every magnetic order. There is no spin–orbit, zero-point or thermal term, and no vibrations were calculated. The free atom is in each method's lowest state, which needn't be the real atom's.", "search": "The learned potentials PET-MAD-S v1.6.0 and PET-OMat-S v1.0.0 (with D3) and a third one relaxed 350 random, grown and altered starts, and any that split or came within 4.3 Å of its periodic image was dropped. PBEsol at 450 eV on a 2×2 k-mesh shifted off Γ began to relax 10 of their low structures, and went on with 3, of which 1 had the full settings. A potential also chose some of the relaxations' steps, but every structure here ends on DFT's own forces (at most 0.06 eV/Å, or 0.08 in the other relaxed methods).", "definitions": "A cluster is heaped if an atom sits on top of others, or stands over 1.2 Å above one and clearly further from the slab, so an upright one counts. Any other is called flat, and can be tilted, puckered or even three-dimensional. Either may be a saddle. One under which a bond of the slab has parted counts apart, as reacted. Reactions, alloying and defects weren't searched for. But for their difference, the energies are of the lower of flat and heaped, and a positive binding is a gain.", "known_errors": "This method missed our own marks against measurements. In r²SCAN+rVV10, dimers' binding on metals had a median error of 47% (0.09 eV; always guessing the measured median gives 34%), too strong in 6 of 14, with the right sign in 10 of 11 changes over 0.1 eV. Lone atoms' binding, nearly all on metals, had a median error of 26% (0.53 eV; always guessing the measured median gives 15%), too strong in 21 of 26, with the right sign in 48 of 62 changes over 0.1 eV. Whether the flat cluster of six is the lower gave the observed wetting in 50 of 59 pairs, and wrongly said 'wets' in 9 and 'does not wet' in 0, while guessing that metals alone are wetted gets 50. No nitride, silica or passivated face was among these. A search of twice the effort from another seed, on 25 random pairs of this sort, ended over 0.1 eV lower for 8 of 129 structures and as much higher for 1 (by at most 1.2 eV, or 11% of that one's binding against free atoms). It found 6 forms that the first hadn't, and missed 3. With a denser mesh (and a metal one layer thicker) or a wider sheet, the binding per atom of 12 clusters of four against free atoms moved by at most 0.09 eV (2%). Heaped less flat moved by at most 0.11 eV (10% of its mean size), but for one case whose new search missed the lowest heap, by 2.0 eV.", "doubts": ["Some of these results are doubtful; see the notes after them."], "energies_eV": {"binding per atom, against lone adatoms": {"PBEsol": -0.05, "r²SCAN+rVV10": -0.06, "RPBE": -0.11}, "binding of the last atom, against a lone adatom": {"PBEsol": -0.11, "r²SCAN+rVV10": -0.13, "RPBE": -0.23}, "energy per atom over the bulk metal": {"PBEsol": -0.81, "r²SCAN+rVV10": -0.9, "RPBE": -1.11}, "binding per atom, against free atoms": {"PBEsol": 7.48, "r²SCAN+rVV10": 6.69, "RPBE": 6.09}}, "agreement_on_the_sign": {"binding per atom, against lone adatoms": "all 3 methods agree"}, "forms_not_found": {"heaped": "Of the heaped structures that PBEsol followed, 2 became flat."}, "structures_in_PBEsol": {"surface_cell_ang": [[10.15, 0.0], [-5.07, 8.79]], "flat": {"shape": "a line", "raised_atoms": 0, "distances_between_neighbours_ang": [2.96], "each_atom's_nearest_in_the_slab_ang": ["Ta 2.47, Ta 2.53, Ta 2.56", "Ta 2.47, Ta 2.53, Ta 2.56"], "heights_over_the_clean_slab's_highest_atom_but_H_ang": [1.87, 1.87], "largest_move_of_a_slab_atom_but_H_ang": 0.04, "bader_charge_e": -1.56, "atoms'_Hirshfeld_moments_muB": [0.0, 0.0], "moment_of_the_cell_muB": 0.0, "work_function_eV": 4.44, "binding_within_the_cluster_lifted_off_and_frozen_eV": 1.97, "binding_of_that_frozen_cluster_to_the_slab_eV": 13.0, "distance_to_its_periodic_image_ang": 7.7, "atoms_from_its_middle_ang": ["Rh 0.00 1.48 0.00", "Rh 0.00 -1.48 0.00"], "nearest_slab_atoms_ang": ["Ta 1.65 -1.46 -1.84", "Ta 1.65 1.46 -1.84", "Ta -0.93 -2.93 -1.84", "Ta -0.93 2.93 -1.84", "Ta -0.95 0.00 -1.86", "N -0.07 1.47 -3.31", "N -0.07 -1.47 -3.31"]}}, "lone_adatom": {"binding_against_the_free_atom_eV": {"PBEsol": 7.53, "r²SCAN+rVV10": 6.75, "RPBE": 6.2}, "in_PBEsol": {"each_atom's_nearest_in_the_slab_ang": ["Ta 2.50, Ta 2.51, Ta 2.51"], "heights_over_the_clean_slab's_highest_atom_but_H_ang": [1.85], "largest_move_of_a_slab_atom_but_H_ang": 0.03, "bader_charge_e": -0.83, "atoms'_Hirshfeld_moments_muB": [0.0], "moment_of_the_cell_muB": 0.0, "work_function_eV": 4.67}}, "free_atom's_unpaired_electrons": {"PBEsol": 3.0, "r²SCAN+rVV10": 3.0, "RPBE": 3.0}, "bulk_metal_cohesive_energy_eV": {"PBEsol": 6.67, "r²SCAN+rVV10": 5.79, "RPBE": 4.99}, "clean_slab_in_PBEsol": {"work_function_eV": 5.13}, "notes_on_the_results": {"doubts": ["The program questioned the state or energy of the flat cluster in r²SCAN+rVV10 (unconfirmed_state) and the clean slab in r²SCAN+rVV10 (lower_energy_magnetic_state, unconfirmed_state).", "The clean slab is magnetic in r²SCAN+rVV10, which may be an artefact, and the energies there include whatever of that magnetism the metal quenches."]}, "run_times": ["relaxations with a learned potential, and not DFT, 5 runs (85 to 86 atoms): 1 to 11 s each on one shared H100.", "search for a cluster's structures on the learned potential PET-MAD-S v1.6.0, 2 runs (85 to 86 atoms): 185 to 470 s each on 8 vCPUs (AMD EPYC).", "search for a cluster's structures on the learned potential PET-OMat-S v1.0.0, 2 runs (85 to 86 atoms): 96 to 588 s each on 8 vCPUs (AMD EPYC).", "PBEsol points of a first look at a cluster, in the DFT code, 4 runs (85 to 86 atoms): 230 to 500 s each on 8 vCPUs (AMD EPYC, Intel Xeon).", "PBEsol points of a first look at a cluster (first steps chosen on PET-MAD-S v1.6.0, corrected to them), in the DFT code, 5 runs (85 to 86 atoms): 247 to 411 s each on 8 vCPUs (AMD EPYC, Intel Xeon).", "PBEsol points of a first look at a cluster (first steps chosen on PET-OMat-S v1.0.0, corrected to them), in the DFT code, 7 runs (85 to 86 atoms): 283 to 589 s each on 8 vCPUs (AMD EPYC, Intel Xeon).", "PBEsol points that relax a cluster (first steps chosen on PET-MAD-S v1.6.0, corrected to them), in the DFT code, 2 runs (85 to 86 atoms): 169 to 201 s each on 8 vCPUs (AMD EPYC).", "PBEsol points that relax a cluster (first steps chosen on PET-OMat-S v1.0.0, corrected to them), in the DFT code, 2 runs (86 atoms): 1,424 to 2,123 s each on 8 vCPUs (AMD EPYC).", "PBEsol points that relax a cluster, with the search for lower states (first steps chosen on PET-OMat-S v1.0.0, corrected to them), in the DFT code (86 atoms): 834 s on 16 vCPUs (AMD EPYC).", "r²SCAN+rVV10 points that relax a cluster, with the search for lower states (first steps chosen on PET-OMat-S v1.0.0, corrected to them), in the DFT code (86 atoms): 3,943 s on 16 vCPUs (AMD EPYC).", "RPBE points that relax a cluster, with the search for lower states (first steps chosen on PET-OMat-S v1.0.0, corrected to them), in the DFT code (86 atoms): 851 s on 16 vCPUs (AMD EPYC).", "PBEsol single points of a cluster lifted off its slab, with the search for lower states, in the DFT code (2 atoms): 76 s on 8 vCPUs (AMD EPYC).", "r²SCAN+rVV10 relaxation of a clean slab (84 atoms): 3,767 s on 16 vCPUs (AMD EPYC).", "PBEsol relaxation of a clean slab, 2 runs (84 atoms): 87 to 429 s each on 16 vCPUs (AMD EPYC).", "test of whether clusters break a slab's bonds, on the learned potential PET-MAD-S v1.6.0 (88 atoms): 140 s on 4 vCPUs (AMD EPYC).", "test of whether clusters break a slab's bonds, on the learned potential PET-OMat-S v1.0.0 (88 atoms): 95 s on 4 vCPUs (AMD EPYC).", "drawing of a cluster's random starts, 14 runs (85 to 90 atoms): 1 to 3 s each on 4 vCPUs (AMD EPYC).", "PBEsol points that relax a cluster, with the search for lower states (first steps chosen on PET-MAD-S v1.6.0, corrected to them), in the DFT code (85 atoms): 854 s on 16 vCPUs (AMD EPYC).", "r²SCAN+rVV10 points that relax a cluster, with the search for lower states (first steps chosen on PET-MAD-S v1.6.0, corrected to them), in the DFT code (85 atoms): 4,743 s on 16 vCPUs (AMD EPYC).", "RPBE relaxation of a clean slab, 2 runs (84 atoms): 118 to 482 s each on 16 vCPUs (AMD EPYC).", "RPBE points that relax a cluster, with the search for lower states (first steps chosen on PET-MAD-S v1.6.0, corrected to them), in the DFT code (85 atoms): 1,093 s on 16 vCPUs (AMD EPYC).", "PBEsol single point of a clean slab, with the search for lower states, in the DFT code (84 atoms): 392 s on 16 vCPUs (AMD EPYC).", "PBEsol states of a free atom in the DFT code (1 atoms): 18 s on 8 vCPUs (AMD EPYC).", "PBEsol relaxation of a bulk metal in the DFT code (1 atoms): 8 s on 8 vCPUs (AMD EPYC).", "r²SCAN+rVV10 single point of a clean slab, with the search for lower states, in the DFT code (84 atoms): 2,877 s on 16 vCPUs (AMD EPYC).", "r²SCAN+rVV10 states of a free atom in the DFT code (1 atoms): 51 s on 8 vCPUs (AMD EPYC).", "r²SCAN+rVV10 relaxation of a bulk metal in the DFT code (1 atoms): 11 s on 8 vCPUs (AMD EPYC).", "RPBE single point of a clean slab, with the search for lower states, in the DFT code (84 atoms): 492 s on 16 vCPUs (AMD EPYC).", "RPBE states of a free atom in the DFT code (1 atoms): 24 s on 8 vCPUs (AMD EPYC).", "RPBE relaxation of a bulk metal in the DFT code (1 atoms): 8 s on 8 vCPUs (AMD EPYC)."]}